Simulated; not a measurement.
{"material": "Immm Nb₃B₄(001) on P2/c InTaO₄(010)", "family": "metals on semiconductors and insulators", "design": {"substrate": "InTaO4", "film": "Nb3B4", "fit": 1}, "method": "One abrupt interface between two stoichiometric slabs in vacuum, at 0 K, with the film strained to the substrate. Indices are on the axes of each space group's standard setting. Each crystal was relaxed beforehand in r²SCAN+rVV10 in VASP. The learned potential PET-MAD ranked its faces and endings, and with D3 chose the arrangement, and but for magnetic metals and some other magnets set the film's thinning and inner displacements and each slab's far face, which DFT holds as they are. r²SCAN+rVV10 in our DFT code (PAW, 480 eV, dipole correction) relaxed up to 6 Å on each side of the interface, and the same atoms of each slab alone, for up to three pairs of endings. The values are those of the pair with the highest work of separation less the cost of its two cuts, which is the potential's less what the bare slabs gain in DFT. Band edges are those of the unstrained bulk crystals in HSE06, plus any spin–orbit shift from r²SCAN in VASP, lined up by the atoms' potentials in each slab's middle, and followed to the interface along any field there.", "check_against_measurements": {"summary": "The barriers were compared with published measurements on 249 pairs, whatever face was measured and with a pair's two barriers related by its measured gap, and were 0.45 eV off for electrons and 0.53 for holes (root mean square), with the largest misses on wide gaps. Their differences between two substrates under one metal beat predicting none, though for electrons only narrowly without the gaps of over 5 eV, but those between two metals on one substrate didn't: they were 0.44 eV off against 0.38, though 70% of those measured at 0.2 eV or more had the right sign. The works were compared with those of 62 pairs, mostly from liquid drops on ceramics or glass and then raised by 28% (the median by which the solid metals' calculated surface energies exceed their liquids' measured surface tensions), and were 0.76 J/m² too high on average, most of all on nitrides, SiC and diamond, and their differences were worse than predicting none (1.04 against 0.54 J/m²). The dipole is unchecked. Where two metals' barriers were calculated to differ by 0.65 eV or more, the measured difference was typically a third of that, so a ranking of metals is the calculation's, and may not hold in real contacts. The 25 electron barriers that were calculated at 0.6 eV or less, with 1.5 eV or more for holes, were 0.5 eV too low on average. About a fifth of the library was added after this comparison: most of its magnets, ordered alloys and semimetals, every crystal of over 24 atoms, and those with Pr, Nd or a noble gas. Eleven electron barriers with those metals, seven of them Cr's, were then 0.77 eV off, or 0.43 without Cr on BN, which was 2.2 eV too low. Three more were stopped unfinished.", "properties": {"electron barrier": {"bar": "missed, with an error in a change of substrate of 0.63 eV, against a bar of 0.40 and 1.31 for predicting no change", "least_change_taken_as_resolved": "0.65 eV"}, "hole barrier": {"bar": "missed, with an error in a change of substrate of 0.80 eV, against a bar of 0.40 and 1.71 for predicting no change", "least_change_taken_as_resolved": "0.8 eV"}}, "failed": {"a barrier's change between two metals on one substrate": "an error of 0.44 eV, against a bar of 0.40 and 0.38 for predicting no change", "work of separation": "an error in a change of 1.04 J/m², against a bar of 0.45 and 0.54 for predicting no change"}}, "known_limit": "Against measurements of liquid metals on crystals with a gap, this method's works of separation did worse than predicting no change. They are those of ideal, clean faces, and can be many times the measured ones, above all on diamond, SiC and nitrides.", "warnings": ["Nothing tests how far the two crystals would react in time, or whether this interface could be grown. Other faces, endings or oxygen contents can give very different values."], "substrate": {"formula": "InTaO4", "space_group": "P2/c", "lattice_lengths_A": [4.837, 5.782, 5.162], "face": "(010)", "cells_in_the_ending": 1, "outer_planes_before_relaxing": "O₂, In at 0.3 Å, Ta at 1.2 Å, O₂ at 1.6 Å", "on_the_relaxed_bare_face": "each element's outermost atom lies at a depth of 0.0 Å for O, 0.5 Å for In and 1.1 Å for Ta", "hse06_gap_eV": 5.36, "r2scan_rvv10_gap_without_spin_orbit_coupling_eV": 4.31, "spin_orbit_coupling_included": true, "bare_ionisation_energy_eV": 8.05, "bare_electron_affinity_eV": 2.69}, "film": {"formula": "Nb3B4", "space_group": "Immm", "lattice_lengths_A": [3.141, 3.298, 14.069], "face": "(001)", "cells_in_the_ending": 1, "outer_planes_before_relaxing": "Nb, B at 0.7 Å, B at 1.7 Å, Nb at 2.6 Å", "on_the_relaxed_bare_face": "each element's outermost atom lies at a depth of 0.0 Å for Nb and 0.7 Å for B", "note": "The lattice lengths are the unstrained crystal's, and the bare levels the strained film's.", "bare_work_function_eV": 4.27}, "fit": "5 cells of Nb₃B₄(001) on 2 of InTaO₄(010), with [210] along [101], in 49.9 Å² and 166 atoms; the film is strained by −0.5% and −3.1% in the plane and +1.0% along its normal", "values": {"electron_barrier_eV": 0.75, "hole_barrier_eV": 4.6, "work_of_separation_J_per_m2": 3.05, "shortest_distance_across_A": 2.17, "interface_dipole_eV": 0.83}, "standard_errors": {}, "definitions": {"electron_barrier_eV": "The substrate's conduction edge less the Fermi level.", "hole_barrier_eV": "The Fermi level less the substrate's valence edge.", "work_of_separation_J_per_m2": "The energy to part the interface into two relaxed slabs, with the film still strained.", "shortest_distance_across_A": "The shortest distance between an atom of the substrate and one of the film.", "interface_dipole_eV": "How far joining raises the film's levels against the substrate's, from where a common vacuum level puts them."}, "search": ["the learned potential PET-MAD, with D3's dispersion, relaxed 32 placings, and has a work of separation of 3.03 J/m² for this one", "InTaO₄ ends, before relaxing and in one cell of its face, in O₂, In at 0.3 Å, Ta at 1.2 Å, O₂ at 1.6 Å", "Nb₃B₄ ends, before relaxing and in one cell of its face, in Nb, B at 0.7 Å, B at 1.7 Å, Nb at 2.6 Å"], "other_endings": [], "bonding": "shortest distance across 2.17 Å (Nb–O, the film's atom first); contacts within 1.17 times their covalent radii and 0.7 Å of both atoms' shortest: Nb–O 16.0 per nm² at 2.17–2.43 Å, Nb–In 8.0 per nm² at 2.84–2.86 Å", "structure": {"cell_A": [[-4.718, 5.161, 0.0], [-4.957, -5.161, 0.0], [0.0, 0.0, 50.4]], "symbols": "O O In Ta O O O O Ta In O O O O In Ta O O O O Ta In O O O O In Ta O O O O Ta In O O O O In Ta O O O O Ta In O O O O In Ta O O O O Ta In O O O O In Ta O O O O Ta In O O O O In Ta O O O O Ta In O O O O In Ta O O O O Ta In O O Nb B B Nb B B Nb Nb B B Nb B B Nb Nb B B Nb B B Nb Nb B B Nb B B Nb Nb B B Nb B B Nb Nb B B Nb B B Nb Nb B B Nb B B Nb Nb B B Nb B B Nb Nb B B Nb B B Nb Nb B B Nb B B Nb", "substrate_atoms": 96, "positions_from_the_learned_potential_A": [[-3.53, 2.28, 7.25], [-1.25, 0.31, 7.25], [-4.75, 3.88, 7.79], [-2.39, 1.29, 8.37], [-8.32, -0.27, 8.89], [-6.25, -2.31, 8.89], [-1.37, 0.31, 10.04], [-3.41, 2.28, 10.04], [-7.29, -1.29, 10.48], [-4.81, 1.29, 11.29], [-6.05, -2.07, 11.66], [-8.52, -0.51, 11.66], [-3.63, 2.07, 13.02], [-1.15, 0.51, 13.02], [-4.75, 3.87, 13.36], [-2.39, 1.29, 14.22], [-8.3, -0.33, 14.63], [-6.27, -2.25, 14.63], [-1.37, 0.33, 15.81], [-3.41, 2.25, 15.81], [-7.29, -1.29, 16.22], [-4.81, 1.29, 17.08], [-6.05, -2.07, 17.42], [-8.52, -0.51, 17.42], [-3.63, 2.07, 18.8], [-1.15, 0.51, 18.8], [-4.75, 3.87, 19.14], [-2.39, 1.29, 20.0], [-8.3, -0.33, 20.41], [-6.27, -2.25, 20.41], [-1.37, 0.33, 21.59], [-3.41, 2.25, 21.59], [-7.29, -1.29, 22.01], [-4.81, 1.29, 22.87], [-6.05, -2.07, 23.21], [-8.52, -0.51, 23.21], [-3.62, 2.07, 24.58], [-1.15, 0.5, 24.59], [-4.75, 3.87, 24.87], [-2.41, 1.26, 25.75], [-8.34, -0.3, 26.22], [-6.23, -2.28, 26.22], [-1.39, 0.3, 27.34], [-3.39, 2.25, 27.32], [-7.27, -1.29, 27.7], [-4.81, 1.3, 28.54], [-6.09, -1.84, 29.11], [-8.48, -0.75, 29.1], [-3.65, -2.88, 7.25], [-6.09, 0.31, 7.25], [-4.87, -1.29, 7.79], [-7.23, 1.29, 8.37], [-3.48, -0.27, 8.89], [-6.13, 2.85, 8.89], [-6.21, 0.31, 10.04], [-3.53, -2.88, 10.04], [-2.45, -1.29, 10.48], [-4.93, -3.87, 11.29], [-5.93, 3.09, 11.66], [-3.69, -0.51, 11.66], [-3.75, -3.09, 13.02], [-5.99, 0.51, 13.02], [-4.87, -1.29, 13.36], [-7.23, 1.29, 14.22], [-3.47, -0.33, 14.63], [-6.15, 2.91, 14.63], [-6.21, 0.33, 15.81], [-3.53, -2.91, 15.81], [-2.45, -1.29, 16.22], [-4.93, -3.87, 17.08], [-5.93, 3.09, 17.42], [-3.69, -0.51, 17.42], [-3.75, -3.09, 18.8], [-5.99, 0.51, 18.8], [-4.87, -1.29, 19.14], [-7.23, 1.29, 20.0], [-3.47, -0.33, 20.41], [-6.15, 2.91, 20.41], [-6.21, 0.33, 21.59], [-3.53, -2.91, 21.59], [-2.45, -1.29, 22.01], [-4.93, -3.87, 22.87], [-5.93, 3.09, 23.21], [-3.69, -0.51, 23.21], [-3.74, -3.08, 24.58], [-5.99, 0.51, 24.58], [-4.87, -1.29, 24.87], [-7.21, 1.31, 25.75], [-3.52, -0.31, 26.24], [-6.1, 2.89, 26.24], [-6.22, 0.33, 27.32], [-3.5, -2.89, 27.34], [-2.45, -1.29, 27.79], [-4.92, -3.89, 28.54], [-6.0, 3.31, 29.19], [-3.62, -0.71, 29.18], [-6.38, -3.36, 43.15], [-0.5, -0.26, 42.42], [-1.94, 0.25, 41.48], [-4.94, -3.87, 40.57], [-8.74, -0.78, 39.66], [-4.42, -2.32, 38.71], [-8.22, 0.77, 37.96], [-0.5, -0.26, 36.12], [-6.38, -3.35, 35.37], [-4.94, -3.87, 34.41], [-5.86, -1.81, 33.5], [-4.94, -3.87, 32.55], [-8.22, 0.82, 31.65], [-4.47, -2.22, 30.8], [-2.46, -1.29, 43.15], [-6.26, 1.8, 42.42], [-2.98, -2.84, 41.48], [-5.74, 3.35, 40.57], [-4.82, 1.29, 39.66], [-0.5, -0.26, 38.71], [-4.3, 2.84, 37.96], [-6.26, 1.8, 36.12], [-2.46, -1.29, 35.38], [-5.74, 3.35, 34.43], [-1.94, 0.26, 33.51], [-5.73, 3.35, 32.62], [-4.27, 2.81, 31.71], [-0.46, -0.36, 30.81], [-8.22, 0.77, 43.15], [-7.3, -1.3, 42.42], [-8.74, -0.78, 41.48], [-6.78, 0.26, 40.57], [-5.86, -1.81, 39.66], [-6.26, 1.8, 38.71], [-5.34, -0.26, 37.96], [-7.3, -1.29, 36.12], [-8.22, 0.77, 35.37], [-6.78, 0.25, 34.42], [-2.99, -2.84, 33.51], [-6.8, 0.25, 32.58], [-5.37, -0.24, 31.71], [-6.24, 1.9, 30.9], [-4.3, 2.83, 43.15], [-3.38, 0.77, 42.42], [-4.82, 1.29, 41.48], [-2.86, 2.32, 40.57], [-1.94, 0.26, 39.66], [-7.3, -1.29, 38.71], [-6.38, -3.36, 37.96], [-3.38, 0.77, 36.12], [-4.3, 2.84, 35.37], [-2.86, 2.32, 34.42], [-8.74, -0.77, 33.5], [-2.84, 2.32, 32.58], [-6.38, -3.4, 31.65], [-7.3, -1.29, 30.82], [-5.34, -0.26, 43.15], [-4.42, -2.33, 42.42], [-5.86, -1.81, 41.48], [-3.9, -0.78, 40.57], [-2.98, -2.84, 39.66], [-3.38, 0.77, 38.71], [-2.46, -1.29, 37.96], [-4.42, -2.32, 36.12], [-5.34, -0.26, 35.37], [-3.9, -0.78, 34.43], [-4.82, 1.29, 33.5], [-3.92, -0.78, 32.62], [-2.46, -1.29, 31.76], [-3.4, 0.68, 30.9]], "relaxed_positions_A": [[-3.53, 2.28, 7.25], [-1.25, 0.31, 7.25], [-4.75, 3.88, 7.79], [-2.39, 1.29, 8.37], [-8.32, -0.27, 8.89], [-6.25, -2.31, 8.89], [-1.37, 0.31, 10.04], [-3.41, 2.28, 10.04], [-7.29, -1.29, 10.48], [-4.81, 1.29, 11.29], [-6.05, -2.07, 11.66], [-8.52, -0.51, 11.66], [-3.63, 2.07, 13.02], [-1.15, 0.51, 13.02], [-4.75, 3.87, 13.36], [-2.39, 1.29, 14.22], [-8.3, -0.33, 14.63], [-6.27, -2.25, 14.63], [-1.37, 0.33, 15.81], [-3.41, 2.25, 15.81], [-7.29, -1.29, 16.22], [-4.81, 1.29, 17.08], [-6.05, -2.07, 17.42], [-8.52, -0.51, 17.42], [-3.63, 2.07, 18.8], [-1.15, 0.51, 18.8], [-4.75, 3.87, 19.14], [-2.39, 1.29, 20.0], [-8.3, -0.33, 20.41], [-6.27, -2.25, 20.41], [-1.37, 0.33, 21.59], [-3.41, 2.25, 21.59], [-7.29, -1.29, 22.01], [-4.81, 1.29, 22.87], [-6.05, -2.07, 23.21], [-8.52, -0.51, 23.21], [-3.62, 2.08, 24.56], [-1.16, 0.5, 24.56], [-4.75, 3.87, 24.92], [-2.4, 1.27, 25.76], [-8.35, -0.29, 26.23], [-6.22, -2.29, 26.23], [-1.38, 0.3, 27.31], [-3.39, 2.26, 27.3], [-7.28, -1.29, 27.73], [-4.81, 1.3, 28.55], [-6.09, -1.82, 29.13], [-8.49, -0.76, 29.12], [-3.65, -2.88, 7.25], [-6.09, 0.31, 7.25], [-4.87, -1.29, 7.79], [-7.23, 1.29, 8.37], [-3.48, -0.27, 8.89], [-6.13, 2.85, 8.89], [-6.21, 0.31, 10.04], [-3.53, -2.88, 10.04], [-2.45, -1.29, 10.48], [-4.93, -3.87, 11.29], [-5.93, 3.09, 11.66], [-3.69, -0.51, 11.66], [-3.75, -3.09, 13.02], [-5.99, 0.51, 13.02], [-4.87, -1.29, 13.36], [-7.23, 1.29, 14.22], [-3.47, -0.33, 14.63], [-6.15, 2.91, 14.63], [-6.21, 0.33, 15.81], [-3.53, -2.91, 15.81], [-2.45, -1.29, 16.22], [-4.93, -3.87, 17.08], [-5.93, 3.09, 17.42], [-3.69, -0.51, 17.42], [-3.75, -3.09, 18.8], [-5.99, 0.51, 18.8], [-4.87, -1.29, 19.14], [-7.23, 1.29, 20.0], [-3.47, -0.33, 20.41], [-6.15, 2.91, 20.41], [-6.21, 0.33, 21.59], [-3.53, -2.91, 21.59], [-2.45, -1.29, 22.01], [-4.93, -3.87, 22.87], [-5.93, 3.09, 23.21], [-3.69, -0.51, 23.21], [-3.74, -3.08, 24.55], [-5.99, 0.5, 24.56], [-4.87, -1.29, 24.92], [-7.22, 1.3, 25.75], [-3.52, -0.3, 26.23], [-6.1, 2.88, 26.23], [-6.22, 0.32, 27.3], [-3.52, -2.88, 27.31], [-2.45, -1.29, 27.81], [-4.92, -3.88, 28.57], [-5.98, 3.32, 29.17], [-3.65, -0.74, 29.16], [-6.38, -3.36, 43.21], [-0.5, -0.26, 42.48], [-1.94, 0.25, 41.55], [-4.94, -3.87, 40.63], [-8.74, -0.78, 39.72], [-4.42, -2.32, 38.77], [-8.22, 0.77, 38.02], [-0.5, -0.26, 36.18], [-6.37, -3.35, 35.42], [-4.94, -3.87, 34.46], [-5.85, -1.82, 33.54], [-4.94, -3.87, 32.57], [-8.21, 0.81, 31.69], [-4.45, -2.2, 30.84], [-2.46, -1.3, 43.21], [-6.26, 1.8, 42.48], [-2.98, -2.84, 41.55], [-5.74, 3.35, 40.63], [-4.82, 1.29, 39.72], [-0.5, -0.26, 38.77], [-4.3, 2.84, 38.02], [-6.26, 1.8, 36.18], [-2.46, -1.29, 35.41], [-5.74, 3.35, 34.47], [-1.93, 0.26, 33.56], [-5.73, 3.33, 32.64], [-4.27, 2.79, 31.75], [-0.47, -0.38, 30.85], [-8.22, 0.77, 43.21], [-7.3, -1.3, 42.48], [-8.74, -0.78, 41.55], [-6.78, 0.26, 40.63], [-5.86, -1.81, 39.72], [-6.26, 1.8, 38.77], [-5.34, -0.26, 38.02], [-7.3, -1.29, 36.18], [-8.22, 0.77, 35.42], [-6.79, 0.26, 34.46], [-2.99, -2.85, 33.56], [-6.8, 0.25, 32.61], [-5.37, -0.22, 31.75], [-6.25, 1.89, 30.92], [-4.3, 2.83, 43.21], [-3.38, 0.77, 42.48], [-4.82, 1.29, 41.55], [-2.86, 2.32, 40.63], [-1.94, 0.26, 39.72], [-7.3, -1.29, 38.77], [-6.38, -3.36, 38.02], [-3.38, 0.77, 36.18], [-4.3, 2.84, 35.41], [-2.85, 2.32, 34.46], [-8.75, -0.77, 33.54], [-2.84, 2.32, 32.61], [-6.38, -3.39, 31.69], [-7.3, -1.29, 30.85], [-5.34, -0.26, 43.21], [-4.42, -2.33, 42.48], [-5.86, -1.81, 41.55], [-3.9, -0.78, 40.63], [-2.98, -2.84, 39.72], [-3.38, 0.77, 38.77], [-2.46, -1.29, 38.02], [-4.42, -2.33, 36.18], [-5.34, -0.26, 35.41], [-3.9, -0.77, 34.47], [-4.82, 1.29, 33.55], [-3.91, -0.76, 32.64], [-2.46, -1.29, 31.77], [-3.38, 0.68, 30.92]], "largest_force_eV_per_A": 0.022}, "run_times": ["structure search with the learned potential PET-MAD and D3 (166 atoms): 216 s on 16 vCPUs (Intel Xeon).", "r²SCAN+rVV10 potentials and edges of a bulk crystal in our DFT code (12 atoms): 5 s on 16 vCPUs (AMD EPYC).", "HSE06 band edges of a bulk crystal in our DFT code (12 atoms): 8 s on 16 vCPUs (AMD EPYC).", "r²SCAN+rVV10 relaxation of a slab in our DFT code, 3 runs (70 to 166 atoms): 43 to 210 s each on 16 vCPUs (Intel Xeon).", "r²SCAN+rVV10 single point of a slab in our DFT code (166 atoms): 348 s on 60 vCPUs (Intel Xeon).", "r²SCAN+rVV10 single point of a slab in our DFT code, 2 runs (70 to 96 atoms): 70 to 284 s each on 16 vCPUs (Intel Xeon)."]}